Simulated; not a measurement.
{"series": "Wet etching by OH⁻ with N(CH₃)₄⁺, with 3 further water molecules: Si–CH₃, with OH or F on the centre", "what_changes": "the number of F groups on the centre", "about": "These values are gathered from the members' own records, and the series may have further members that aren't given here. A pair of members is compared in the methods that have both. The methods disagree on it if two put it in opposite orders, each by more than any stated margin, and it's otherwise too close to tell if one is within that margin. Signs are counted likewise. A percentage is null where the mean size is within the margin. Agreement between methods doesn't show that they're right.", "quantities": [{"quantity": "the free-energy barrier at 25 °C, in kJ/mol, as the largest rise from the separate reactants, their complex or an intermediate", "methods_and_checks": ["Each cluster is a free molecule, whose name gives the bond that breaks after a dash, or as atoms 1 and 2 of its SMILES, and one step's rate isn't a film's etch rate. The functionals' values are def2-TZVPD single points by PySCF 2.15.1, in SMD water unless another continuum is named, on B3LYP-D4's structures, which a learned potential proposed, and with B3LYP-D4's vibrations. Any CCSD(T) is Psi4 1.11's DLPNO, with MP2's correction to the basis limit and ωB97M-V's solvation. The separate reactants are the cluster alone, and the etchant with its waters, each at 1 mol/L but for water, which is pure. Every method's barrier is along the path whose top is the lowest found by ωB97M-V, though it may start from a minimum beside that path, and every method's highest free energy is on that same path, which needn't be the lowest by the other methods. These calculations missed their check against measurements. ωB97M-V's barriers are 13 kJ/mol (17%) off on average for molecules in water, and order 49 of 53 clearly different pairs rightly, but its differences are about as far off as the measured ones are large. Against films' etch rates it's 27 kJ/mol (30%) off for Si, Ge and their compounds, and 44 (54%) too low for metals' oxides. It orders only 24 of 35 clear pairs of films rightly, and wrongly makes nitride faster than silica in dilute HF, and Ge slower than Si in H₂O₂.", "Water's own path also runs in such a bath, so a barrier above water's doesn't mean that this etchant slows the step.", "The etchant's parts start together, and the cost of bringing them together from a dilute bath is left out."], "members": [{"member": "Si(OH)₃–CH₃", "note": "Associative. Its zero leaves out the coming together of C₄H₁₂N⁺ and OH⁻ from a dilute bath, whose free energy is +6 kJ/mol by ωB97M-V at 1 mol/L, from three waters round each. Its record lists a doubt.", "ωB97M-V": 125.2, "PBE0-D3(BJ)": 131.0, "r²SCAN-D4": 131.4, "LC-ωPBE-D3(BJ)": 138.1, "ωB97M-V in C-PCM": 121.9}, {"member": "Si(OH)₂F–CH₃", "note": "Associative. Its zero leaves out the coming together of C₄H₁₂N⁺ and OH⁻ from a dilute bath, whose free energy is +6 kJ/mol by ωB97M-V at 1 mol/L, from three waters round each. Its record lists a doubt.", "ωB97M-V": 130.0, "PBE0-D3(BJ)": 131.5, "r²SCAN-D4": 127.7, "LC-ωPBE-D3(BJ)": 138.0, "ωB97M-V in C-PCM": 125.7}, {"member": "Si(OH)F₂–CH₃", "note": "Associative. Its zero leaves out the coming together of C₄H₁₂N⁺ and OH⁻ from a dilute bath, whose free energy is +6 kJ/mol by ωB97M-V at 1 mol/L, from three waters round each.", "ωB97M-V": 140.6, "PBE0-D3(BJ)": 138.8, "r²SCAN-D4": 131.8, "LC-ωPBE-D3(BJ)": 144.9, "ωB97M-V in C-PCM": 145.6}, {"member": "SiF₃–CH₃", "note": "Associative. Its zero leaves out the coming together of C₄H₁₂N⁺ and OH⁻ from a dilute bath, whose free energy is +6 kJ/mol by ωB97M-V at 1 mol/L, from three waters round each.", "ωB97M-V": 145.8, "PBE0-D3(BJ)": 142.6, "r²SCAN-D4": 131.0, "LC-ωPBE-D3(BJ)": 146.5, "ωB97M-V in C-PCM": 148.2}], "agreement": {"margin": 4.0, "all methods": {"on_each_member's_sign": {"agree": 4, "disagree": 0}, "on_each_pair's_order": {"agree": 1, "disagree": 0, "too_close_to_tell": 5}}, "PBE0-D3(BJ) against ωB97M-V": {"on_each_member's_sign": {"agree": 4, "disagree": 0}, "on_each_pair's_order": {"agree": 4, "disagree": 0, "too_close_to_tell": 2}, "mean_difference": 0.575, "mean_absolute_difference_as_percent_of_the_mean_size": 2.3, "mean_absolute_difference_in_changes_between_members_as_percent_of_their_mean_size": 41.9}, "r²SCAN-D4 against ωB97M-V": {"on_each_member's_sign": {"agree": 4, "disagree": 0}, "on_each_pair's_order": {"agree": 1, "disagree": 0, "too_close_to_tell": 5}, "mean_difference": -4.92, "mean_absolute_difference_as_percent_of_the_mean_size": 5.9, "mean_absolute_difference_in_changes_between_members_as_percent_of_their_mean_size": 96.0}, "LC-ωPBE-D3(BJ) against ωB97M-V": {"on_each_member's_sign": {"agree": 4, "disagree": 0}, "on_each_pair's_order": {"agree": 4, "disagree": 0, "too_close_to_tell": 2}, "mean_difference": 6.47, "mean_absolute_difference_as_percent_of_the_mean_size": 4.8, "mean_absolute_difference_in_changes_between_members_as_percent_of_their_mean_size": 55.7}, "ωB97M-V in C-PCM against ωB97M-V": {"on_each_member's_sign": {"agree": 4, "disagree": 0}, "on_each_pair's_order": {"agree": 4, "disagree": 0, "too_close_to_tell": 2}, "mean_difference": -0.05, "mean_absolute_difference_as_percent_of_the_mean_size": 2.8, "mean_absolute_difference_in_changes_between_members_as_percent_of_their_mean_size": 46.4}}}, {"quantity": "the path's highest free energy above the separate reactants at 25 °C, in kJ/mol", "methods_and_checks": ["Each cluster is a free molecule, whose name gives the bond that breaks after a dash, or as atoms 1 and 2 of its SMILES, and one step's rate isn't a film's etch rate. The functionals' values are def2-TZVPD single points by PySCF 2.15.1, in SMD water unless another continuum is named, on B3LYP-D4's structures, which a learned potential proposed, and with B3LYP-D4's vibrations. Any CCSD(T) is Psi4 1.11's DLPNO, with MP2's correction to the basis limit and ωB97M-V's solvation. The separate reactants are the cluster alone, and the etchant with its waters, each at 1 mol/L but for water, which is pure. Every method's barrier is along the path whose top is the lowest found by ωB97M-V, though it may start from a minimum beside that path, and every method's highest free energy is on that same path, which needn't be the lowest by the other methods. These calculations missed their check against measurements. ωB97M-V's barriers are 13 kJ/mol (17%) off on average for molecules in water, and order 49 of 53 clearly different pairs rightly, but its differences are about as far off as the measured ones are large. Against films' etch rates it's 27 kJ/mol (30%) off for Si, Ge and their compounds, and 44 (54%) too low for metals' oxides. It orders only 24 of 35 clear pairs of films rightly, and wrongly makes nitride faster than silica in dilute HF, and Ge slower than Si in H₂O₂.", "Water's own path also runs in such a bath, so a barrier above water's doesn't mean that this etchant slows the step.", "The etchant's parts start together, and the cost of bringing them together from a dilute bath is left out."], "members": [{"member": "Si(OH)₃–CH₃", "ωB97M-V": 116.2, "PBE0-D3(BJ)": 120.8, "r²SCAN-D4": 117.5, "LC-ωPBE-D3(BJ)": 134.4, "ωB97M-V in C-PCM": 104.5}, {"member": "Si(OH)₂F–CH₃", "ωB97M-V": 106.3, "PBE0-D3(BJ)": 107.6, "r²SCAN-D4": 101.0, "LC-ωPBE-D3(BJ)": 117.9, "ωB97M-V in C-PCM": 98.0}, {"member": "Si(OH)F₂–CH₃", "ωB97M-V": 107.6, "PBE0-D3(BJ)": 108.5, "r²SCAN-D4": 100.5, "LC-ωPBE-D3(BJ)": 116.8, "ωB97M-V in C-PCM": 100.7}, {"member": "SiF₃–CH₃", "ωB97M-V": 91.1, "PBE0-D3(BJ)": 97.7, "r²SCAN-D4": 84.7, "LC-ωPBE-D3(BJ)": 95.2, "ωB97M-V in C-PCM": 85.6}], "agreement": {"margin": 4.0, "all methods": {"on_each_member's_sign": {"agree": 4, "disagree": 0}, "on_each_pair's_order": {"agree": 4, "disagree": 0, "too_close_to_tell": 2}}, "PBE0-D3(BJ) against ωB97M-V": {"on_each_member's_sign": {"agree": 4, "disagree": 0}, "on_each_pair's_order": {"agree": 5, "disagree": 0, "too_close_to_tell": 1}, "mean_difference": 3.35, "mean_absolute_difference_as_percent_of_the_mean_size": 3.2, "mean_absolute_difference_in_changes_between_members_as_percent_of_their_mean_size": 26.6}, "r²SCAN-D4 against ωB97M-V": {"on_each_member's_sign": {"agree": 4, "disagree": 0}, "on_each_pair's_order": {"agree": 5, "disagree": 0, "too_close_to_tell": 1}, "mean_difference": -4.37, "mean_absolute_difference_as_percent_of_the_mean_size": 4.8, "mean_absolute_difference_in_changes_between_members_as_percent_of_their_mean_size": 34.3}, "LC-ωPBE-D3(BJ) against ωB97M-V": {"on_each_member's_sign": {"agree": 4, "disagree": 0}, "on_each_pair's_order": {"agree": 5, "disagree": 0, "too_close_to_tell": 1}, "mean_difference": 10.8, "mean_absolute_difference_as_percent_of_the_mean_size": 10.2, "mean_absolute_difference_in_changes_between_members_as_percent_of_their_mean_size": 58.4}, "ωB97M-V in C-PCM against ωB97M-V": {"on_each_member's_sign": {"agree": 4, "disagree": 0}, "on_each_pair's_order": {"agree": 4, "disagree": 0, "too_close_to_tell": 2}, "mean_difference": -8.1, "mean_absolute_difference_as_percent_of_the_mean_size": 7.7, "mean_absolute_difference_in_changes_between_members_as_percent_of_their_mean_size": 26.1}}}]}